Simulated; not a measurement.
{"reaction": "TaHCp2Cl2 + HCl → TaCp2Cl3 + H2", "what": "Protolysis in the gas: the Cl of HCl takes the place of H on Ta, and that leaves with its H.", "abbreviations": {"Cp": "cyclopentadienyl, C5H5"}, "about": "One reaction of two uncharged molecules in the gas. The first is a precursor for atomic layer or chemical vapour deposition, a fragment of one or the product of its earlier exchanges, and the other a co-reactant, etchant, by-product or radical that it may meet. Such reactions run where doses overlap, and are only analogues of those on a surface. The reaction was listed by rule, so the same pair may react faster in another way, and its molecules may never have been made. Each is taken as a monomer, though some, such as BH3 and many of Al's, dimerise. Formulas show which atoms are joined, and no multiple bonds.", "method": {"program": "PySCF 2.15.1, in Gaussian basis sets with density fitting. Elements beyond Kr have scalar-relativistic core potentials, and lighter ones no relativity.", "search": "The learned potential OrbMol-v2 searched each molecule's shapes, conformers and spins. It sought the path from random guesses with the bonds half made, and by drawing the free molecules together, and followed each saddle down on both sides. Isomers of one complex are taken to interconvert freely.", "structures": "The lowest few forms of each molecule and the lowest path's saddles were relaxed in ωB97X-D3(BJ), in def2-TZVP with def2-SVP on C and H. So were that path's intermediates, and the reactants' complex and the deepest one where the potential binds them by over 34 kJ/mol, in one whole spin. That functional also gave the harmonic vibrations (by finite differences), the dipoles, the Mayer bond orders and the Hirshfeld charges, whose free atoms are spherical, spin-restricted Hartree–Fock ones.", "energies": "Single points on those structures in def2-TZVPD, with no counterpoise correction. ωB97M-V is the main method, and each molecule has the spin that is lowest in it. Open shells are unrestricted, and so is a singlet saddle, pair's complex or molecule with a partly filled d shell, where ωB97X-D3(BJ) finds that lower. Those states were tested for stability only in that functional, from which the others start. The d⁰ molecules of Cr, Ru and Os were tested too, unless a doubt says otherwise, but are taken as open shells only where all four functionals prefer that by 8 kJ/mol or more, since exact exchange favours it. Other singlet molecules are restricted and untested. r²SCAN has no exact exchange, and usually puts barriers too low. Spin–orbit coupling is left out, but for the levels of free O, OH and halogen atoms, which are from separate first-order PBE0 runs in our DFT code.", "thermal_terms": "Ideal gases at 1 bar, of rigid rotors with unscaled harmonic vibrations, each in one conformer. The entropy of modes under about 100 cm⁻¹ is damped by Grimme's formula. All the methods share these terms.", "rates": "Transition-state theory from the free reactants over each saddle, with Eckart's tunnelling. That is in series with their meeting, as hard spheres 5 Å across, and with the products' parting, by detailed balance with such a meeting (or for a single product, with its falling apart at kT/h). They're forward rates, in the limit of high pressure, with any complex in a steady state. An error of 10 kJ/mol changes one eightfold at 300 °C. The shared entropies' error can be tenfold too, and isn't in the spread."}, "known_errors": ["Against measurements on small molecules, ωB97M-V missed three of our five marks. Its reaction enthalpies are off by 7 kJ/mol on average (8%) in 27 cases with no transition metal, which passed, and by 20 (24%) in 14 with one, which missed. Its 16 rates of abstraction are off threefold on average, which passed. Its 12 other rates are off twentyfold, and their changes between like cases by 106%, which missed. The worst are its only two of transition metals: Ti(NMe2)4 with NH3 is ten million times too slow, for no known reason, and Fe(CO)4 with H2, which changes spin, 20,000 times too fast. Its 20 activation energies are off by 7 kJ/mol (42%), which missed. In that order CCSD(T), which lacks that Ti case, is off by 6%, 16%, elevenfold, eightfold and 21%. Four more cases have no calculated rate. Nearly all the rates are of silanes and germanes, and none is of Mo, W, Ru, Rh or Ir, nor of an exchange between centres, a silylation, an addition to an oxo or a transfer of O.", "In 47 random cases with a rate, most of them small, a separate search from other random starts gave one over ten times higher in 1 (2%), by 300,000 times, and over ten times lower in 2.", "DFT refines only the potential's lowest saddle for a stage, unless that fails. "], "molecules": {"TaHCp2Cl2": {"search": "This form is from a further search, which made its ligands change places. It's 38 kJ/mol under the first search's in ωB97M-V.", "spin": "singlet", "reacting_bonds": ["Ta–H 1.72 Å, order 0.82"], "charges_e": ["Ta +0.43"], "dipole_D": 7.35, "symmetry_number": 1}, "HCl": {"spin": "singlet", "reacting_bonds": ["H–Cl 1.28 Å, order 0.99"], "dipole_D": 1.26, "symmetry_number": 1}, "TaCp2Cl3": {"spin": "singlet", "reacting_bonds": ["Ta–Cl 2.53 Å, order 0.90"], "charges_e": ["Ta +0.52"], "dipole_D": 6.91, "symmetry_number": 2}, "H2": {"spin": "singlet", "reacting_bonds": ["H–H 0.76 Å, order 1.00"], "dipole_D": 0.0, "symmetry_number": 2}}, "reaction_enthalpy_at_298_K_kJ_mol": {"ωB97M-V": -36.4, "PW6B95-D3(BJ)": -47.2, "PBE0-D3(BJ)": -31.7, "r²SCAN-D4": -42.7, "range": "15.5 kJ/mol, 39% of their mean size", "signs": "agree"}, "of_which_zero_point_kJ_mol": -9.7, "reaction_entropy_at_298_K_J_mol_K": -35.6, "ωB97M-V_reaction_free_energy_at_1_bar_kJ_mol": {"100 °C": -23.2, "200 °C": -20.1, "300 °C": -17.3, "400 °C": -14.7}, "paths": [{"whole_spin": "singlet", "tries": 208, "path": "The lowest found. A lower one may exist.", "stages": [{"saddle_between": "the reactants' complex and the products' complex, by descents in DFT", "imaginary_mode_cm-1": "337i", "enthalpy_over_the_free_reactants_at_298_K_kJ_mol": {"ωB97M-V": 96.5, "PW6B95-D3(BJ)": 73.7, "PBE0-D3(BJ)": 84.4, "r²SCAN-D4": 73.2, "range": "23.3 kJ/mol, 28% of their mean size", "signs": "agree"}, "of_which_zero_point_kJ_mol": 4.6, "entropy_at_298_K_J_mol_K": -163.5, "parting": ["Ta–H 1.97 Å, order 0.34", "H–Cl 1.74 Å, order 0.27"], "forming": ["Ta–Cl 2.96 Å, order 0.52", "H–H 0.86 Å, order 0.56"], "other_bonds_between_the_two": ["Ta–H 2.13 Å, order 0.18"], "charge_on_the_first_reactants_atoms_e": 0.29, "structure_Å": "Ta 0.00 0.00 0.00; C -0.48 2.30 -0.64; H 0.40 2.93 -0.75; C -1.06 1.48 -1.66; H -0.71 1.42 -2.69; C -2.15 0.80 -1.10; H -2.80 0.10 -1.62; C -2.19 1.09 0.28; H -2.87 0.67 1.02; C -1.18 2.06 0.55; H -0.93 2.48 1.53; C 0.74 -2.46 -0.05; H 1.66 -2.78 0.42; C -0.53 -2.40 0.55; H -0.76 -2.66 1.58; C -1.45 -1.88 -0.39; H -2.52 -1.75 -0.21; C -0.74 -1.64 -1.60; H -1.15 -1.28 -2.54; C 0.61 -2.01 -1.39; H 1.41 -1.92 -2.11; Cl 1.81 0.58 -1.53; Cl -0.47 -0.20 2.39; H 1.67 -0.63 0.84; Cl 1.78 1.90 1.41; H 1.82 0.18 1.09"}], "lowest_complexes_found": [{"what": "the reactants' complex", "enthalpy_over_the_free_reactants_at_298_K_kJ_mol": {"ωB97M-V": -35.3, "PW6B95-D3(BJ)": -35.7, "PBE0-D3(BJ)": -39.5, "r²SCAN-D4": -38.0, "range": "4.2 kJ/mol, 11% of their mean size", "signs": "agree"}, "entropy_at_298_K_J_mol_K": -134.4, "parting": ["Ta–H 1.71 Å, order 0.83", "H–Cl 1.31 Å, order 0.88"], "forming": ["Ta–Cl 4.39 Å, order 0.03", "H–H 2.28 Å, order 0.00"], "charge_on_the_first_reactants_atoms_e": 0.1}]}], "rates": {"°C": [100, 200, 300, 400], "log10_rate_constant_cm3_per_molecule_and_s": {"ωB97M-V": [-28.4, -25.3, -23.3, -21.8], "PW6B95-D3(BJ)": [-25.2, -22.8, -21.2, -20.0], "PBE0-D3(BJ)": [-26.7, -24.0, -22.2, -20.9], "r²SCAN-D4": [-25.1, -22.7, -21.1, -20.0], "range": [3.3, 2.6, 2.2, 1.8]}, "ωB97M-V_log10_chance_per_collision": [-19.0, -15.9, -13.9, -12.5], "ωB97M-V_limited_at_300_°C_by": "a saddle", "ωB97M-V_tunnelling_factor_at_the_highest_saddle": [1.1, 1.0, 1.0, 1.0]}, "run_times": ["search over shapes, conformers and spins, with the learned potential OrbMol-v2, 4 runs (2 to 24 atoms): 10 to 250 s each on 4 vCPUs (AMD EPYC, Intel Xeon).", "ωB97X-D3(BJ) relaxations and vibrations, and single points in four functionals, in PySCF, 4 runs (24 atoms): 3,418 to 5,131 s each on 16 vCPUs (AMD EPYC, Intel Xeon).", "search for forms with the ligands in other places, with the learned potential OrbMol-v2 (24 atoms): 80 s on 4 vCPUs (AMD EPYC).", "ωB97X-D3(BJ) relaxations and vibrations, and single points in four functionals, in PySCF, 2 runs (2 atoms): 8 s each on 4 vCPUs (AMD EPYC).", "search for a reaction's path, with the learned potential OrbMol-v2, 2 runs (26 atoms): 1,289 to 1,537 s each on 16 vCPUs (AMD EPYC).", "ωB97X-D3(BJ) saddle search and vibrations, and single points in four functionals, in PySCF (26 atoms): 4,436 s on 16 vCPUs (AMD EPYC).", "ωB97X-D3(BJ) relaxation of a complex, its vibrations, and single points in four functionals, in PySCF (26 atoms): 6,428 s on 16 vCPUs (AMD EPYC)."]}